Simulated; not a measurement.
{"series": "Selective deposition: MoF₆ [molybdenum hexafluoride] on a layer of AcOH [acetic acid] on each surface", "what_changes": "the surface", "about": "These values are gathered from the members' own records, and the series may have further members that aren't given here. A pair of members is compared in the methods that have both. The methods disagree on it if two put it in opposite orders, each by more than any stated margin, and it's otherwise too close to tell if one is within that margin. Signs are counted likewise. A percentage is null where the mean size is within the margin. Agreement between methods doesn't show that they're right.", "quantities": [{"quantity": "the whole precursor's adsorption energy on the full layer, in eV", "methods_and_checks": ["Plane-wave PAW DFT on slabs in the DFT code. Learned potentials proposed the structures, r²SCAN+rVV10 converged them, and any other method is a single point on those. Energies have no zero-point terms. Each member has the fastest of its searched reactions, by transition-state theory at 250 °C and 10 Pa, so the sort can change along the series. A product can fall back until its by-product leaves, or until a further step uses it up, which is assumed to take a second. An H atom that splits off an arriving molecule on a metal is assumed not to return. The layer is one packing in a small periodic cell, on an ideal slab, and a missing molecule repeats in every cell. A real layer has a range of gaps, and boundaries and dirt, and can spread aside to make room. A co-reactant can also change it, as by hydrolysing a silane's remaining ligands. So these numbers don't say whether a real film grows. No barrier in a layer has been checked against a measurement. Forty cases on layers were searched again, from another seed and with twice the effort. In r²SCAN+rVV10, 76 bound states moved by 0.06 eV on average (5% of the binding), and three were lower by 0.2 to 0.9 eV. 126 reactions' tops moved by 0.15 eV (13% of their mean distance from the gas's level): 12 were lower by 0.2 to 1.3 eV, and 14 higher by 0.2 to 1.0. So the fastest rate at 250 °C moved over a hundredfold on 17 of 75 faces. Both searches share their potentials and their rules for sites, and can miss the same path. These are calculated steps on ideal slabs, and no forecast of whether or where a film grows, even where the methods agree. A rule that we built on such steps called 22 of 50 published cases of selective deposition rightly (44%), where always saying “no selectivity” gets 25."], "members": [{"member": "amorphous Al₂O₃ with 7.2 OH per nm²", "r²SCAN+rVV10": -0.69, "rev-vdW-DF2": -0.25, "optB88-vdW": -0.55, "HSE06-D3(BJ)": -0.38}, {"member": "amorphous Si₃N₄ with 4.3 NH₂ and 4.3 NH per nm²", "r²SCAN+rVV10": -0.59, "rev-vdW-DF2": -0.44, "optB88-vdW": -0.7, "HSE06-D3(BJ)": -0.32}, {"member": "bare Mo(110)", "note": "It's held by a transfer of charge, with no bond, and so this depends on its coverage.", "r²SCAN+rVV10": -1.28, "rev-vdW-DF2": -0.96, "optB88-vdW": -1.19}, {"member": "bare TiN(100)", "note": "It's held by a transfer of charge, with no bond, and so this depends on its coverage.", "r²SCAN+rVV10": -1.84, "rev-vdW-DF2": -1.41, "optB88-vdW": -1.64}, {"member": "bare W(110)", "note": "It's held by a transfer of charge, with no bond, and so this depends on its coverage.", "r²SCAN+rVV10": -1.72, "rev-vdW-DF2": -1.46, "optB88-vdW": -1.64}]}, {"quantity": "the energy of the fastest reaction's top on the full layer, from the reactants, in eV", "methods_and_checks": ["Plane-wave PAW DFT on slabs in the DFT code. Learned potentials proposed the structures, r²SCAN+rVV10 converged them, and any other method is a single point on those. Energies have no zero-point terms. Each member has the fastest of its searched reactions, by transition-state theory at 250 °C and 10 Pa, so the sort can change along the series. A product can fall back until its by-product leaves, or until a further step uses it up, which is assumed to take a second. An H atom that splits off an arriving molecule on a metal is assumed not to return. The layer is one packing in a small periodic cell, on an ideal slab, and a missing molecule repeats in every cell. A real layer has a range of gaps, and boundaries and dirt, and can spread aside to make room. A co-reactant can also change it, as by hydrolysing a silane's remaining ligands. So these numbers don't say whether a real film grows. No barrier in a layer has been checked against a measurement. Forty cases on layers were searched again, from another seed and with twice the effort. In r²SCAN+rVV10, 76 bound states moved by 0.06 eV on average (5% of the binding), and three were lower by 0.2 to 0.9 eV. 126 reactions' tops moved by 0.15 eV (13% of their mean distance from the gas's level): 12 were lower by 0.2 to 1.3 eV, and 14 higher by 0.2 to 1.0. So the fastest rate at 250 °C moved over a hundredfold on 17 of 75 faces. Both searches share their potentials and their rules for sites, and can miss the same path. These are calculated steps on ideal slabs, and no forecast of whether or where a film grows, even where the methods agree. A rule that we built on such steps called 22 of 50 published cases of selective deposition rightly (44%), where always saying “no selectivity” gets 25."], "members": [{"member": "amorphous Al₂O₃ with 7.2 OH per nm²", "note": "O–H* + MoF₆ → O–MoF₅* + HF. Its top is a constrained structure, and no saddle. The path was still rising at its top, so the true one may be higher, unless that rise was only the springs' strain. Somewhere on its path inhibitors have moved across the face, with no barrier calculated for that.", "r²SCAN+rVV10": 2.21, "rev-vdW-DF2": 2.6, "optB88-vdW": 2.3, "HSE06-D3(BJ)": 2.76}, {"member": "amorphous Si₃N₄ with 4.3 NH₂ and 4.3 NH per nm²", "note": "MoF₆ → MoF₅* + F*. Its top is a constrained structure, and no saddle.", "r²SCAN+rVV10": -0.28, "rev-vdW-DF2": 0.09, "optB88-vdW": -0.14, "HSE06-D3(BJ)": -0.01}, {"member": "bare Mo(110)", "note": "[O]* + MoF₆ → F* + [O]MoF₅*, where the inhibitor's group is in square brackets, and the product has changes beyond this equation (with all the products on the surface, 1 more F parted from the Mo). It's taken to have no barrier, which DFT didn't test. Somewhere on its path other bonds changed too, or an inhibitor was pushed up."}, {"member": "bare TiN(100)", "note": "MoF₆ → MoF₅* + F*. Its top is a constrained structure, and no saddle. Somewhere on its path inhibitors have moved across the face, with no barrier calculated for that. Somewhere on its path other bonds changed too, or an inhibitor was pushed up.", "r²SCAN+rVV10": -0.62, "rev-vdW-DF2": 0.23, "optB88-vdW": -0.17}, {"member": "bare W(110)", "note": "[C₂H₃O₂]* + MoF₆ → F* + [C₂H₃O₂]MoF₅*, where the inhibitor's group is in square brackets.", "r²SCAN+rVV10": 1.45, "rev-vdW-DF2": 2.08, "optB88-vdW": 1.78}]}, {"quantity": "the whole precursor's adsorption energy on the layer with one molecule missing, in eV", "methods_and_checks": ["Plane-wave PAW DFT on slabs in the DFT code. Learned potentials proposed the structures, r²SCAN+rVV10 converged them, and any other method is a single point on those. Energies have no zero-point terms. Each member has the fastest of its searched reactions, by transition-state theory at 250 °C and 10 Pa, so the sort can change along the series. A product can fall back until its by-product leaves, or until a further step uses it up, which is assumed to take a second. An H atom that splits off an arriving molecule on a metal is assumed not to return. The layer is one packing in a small periodic cell, on an ideal slab, and a missing molecule repeats in every cell. A real layer has a range of gaps, and boundaries and dirt, and can spread aside to make room. A co-reactant can also change it, as by hydrolysing a silane's remaining ligands. So these numbers don't say whether a real film grows. No barrier in a layer has been checked against a measurement. Forty cases on layers were searched again, from another seed and with twice the effort. In r²SCAN+rVV10, 76 bound states moved by 0.06 eV on average (5% of the binding), and three were lower by 0.2 to 0.9 eV. 126 reactions' tops moved by 0.15 eV (13% of their mean distance from the gas's level): 12 were lower by 0.2 to 1.3 eV, and 14 higher by 0.2 to 1.0. So the fastest rate at 250 °C moved over a hundredfold on 17 of 75 faces. Both searches share their potentials and their rules for sites, and can miss the same path. These are calculated steps on ideal slabs, and no forecast of whether or where a film grows, even where the methods agree. A rule that we built on such steps called 22 of 50 published cases of selective deposition rightly (44%), where always saying “no selectivity” gets 25."], "members": [{"member": "amorphous Al₂O₃ with 7.2 OH per nm²", "r²SCAN+rVV10": -0.57, "rev-vdW-DF2": -0.36, "optB88-vdW": -0.65, "HSE06-D3(BJ)": -0.54}, {"member": "amorphous Si₃N₄ with 4.3 NH₂ and 4.3 NH per nm²", "r²SCAN+rVV10": -0.9, "rev-vdW-DF2": -0.53, "optB88-vdW": -0.78, "HSE06-D3(BJ)": -0.69}, {"member": "bare Mo(110)", "note": "No sound bound state of the whole precursor was found, but a pose reacted as DFT relaxed it."}, {"member": "bare TiN(100)", "r²SCAN+rVV10": -3.95, "rev-vdW-DF2": -3.04, "optB88-vdW": -3.47}, {"member": "bare W(110)", "note": "It's held by a transfer of charge, with no bond, and so this depends on its coverage.", "r²SCAN+rVV10": -1.99, "rev-vdW-DF2": -1.58, "optB88-vdW": -1.81}]}, {"quantity": "the energy of the fastest reaction's top on the layer with one molecule missing, from the reactants, in eV", "methods_and_checks": ["Plane-wave PAW DFT on slabs in the DFT code. Learned potentials proposed the structures, r²SCAN+rVV10 converged them, and any other method is a single point on those. Energies have no zero-point terms. Each member has the fastest of its searched reactions, by transition-state theory at 250 °C and 10 Pa, so the sort can change along the series. A product can fall back until its by-product leaves, or until a further step uses it up, which is assumed to take a second. An H atom that splits off an arriving molecule on a metal is assumed not to return. The layer is one packing in a small periodic cell, on an ideal slab, and a missing molecule repeats in every cell. A real layer has a range of gaps, and boundaries and dirt, and can spread aside to make room. A co-reactant can also change it, as by hydrolysing a silane's remaining ligands. So these numbers don't say whether a real film grows. No barrier in a layer has been checked against a measurement. Forty cases on layers were searched again, from another seed and with twice the effort. In r²SCAN+rVV10, 76 bound states moved by 0.06 eV on average (5% of the binding), and three were lower by 0.2 to 0.9 eV. 126 reactions' tops moved by 0.15 eV (13% of their mean distance from the gas's level): 12 were lower by 0.2 to 1.3 eV, and 14 higher by 0.2 to 1.0. So the fastest rate at 250 °C moved over a hundredfold on 17 of 75 faces. Both searches share their potentials and their rules for sites, and can miss the same path. These are calculated steps on ideal slabs, and no forecast of whether or where a film grows, even where the methods agree. A rule that we built on such steps called 22 of 50 published cases of selective deposition rightly (44%), where always saying “no selectivity” gets 25."], "members": [{"member": "amorphous Al₂O₃ with 7.2 OH per nm²", "note": "O–H* + MoF₆ → O–MoF₅* + HF. Somewhere on its path inhibitors have moved across the face, with no barrier calculated for that. Somewhere on its path other bonds changed too, or an inhibitor was pushed up.", "r²SCAN+rVV10": 1.02, "rev-vdW-DF2": 1.38, "optB88-vdW": 1.1, "HSE06-D3(BJ)": 1.37}, {"member": "amorphous Si₃N₄ with 4.3 NH₂ and 4.3 NH per nm²", "note": "MoF₆ → MoF₅* + F*.", "r²SCAN+rVV10": -0.4, "rev-vdW-DF2": -0.05, "optB88-vdW": -0.26, "HSE06-D3(BJ)": -0.19}, {"member": "bare Mo(110)", "note": "MoF₆ → MoF₄* + F* + F*. Its top is a constrained structure, and no saddle. Somewhere on its path other bonds changed too, or an inhibitor was pushed up.", "r²SCAN+rVV10": -2.57, "rev-vdW-DF2": -1.48, "optB88-vdW": -1.75}, {"member": "bare TiN(100)", "note": "[C₂H₃O₂]* + MoF₆ → F* + [C₂H₃O₂]MoF₅*, where the inhibitor's group is in square brackets. Somewhere on its path other bonds changed too, or an inhibitor was pushed up.", "r²SCAN+rVV10": -1.86, "rev-vdW-DF2": -1.09, "optB88-vdW": -1.48}, {"member": "bare W(110)", "note": "MoF₆ → MoF₅* + F*. Its product has a MoF₅ with no bond to the face or the layer. Whether that would stay wasn't calculated.", "r²SCAN+rVV10": -0.96, "rev-vdW-DF2": -0.2, "optB88-vdW": -0.52}]}]}